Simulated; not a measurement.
{"material": "I4/m Ta₄N₅(001) on P2₁3 RuSi(100)", "family": "metals on semiconductors and insulators", "design": {"substrate": "RuSi", "film": "Ta4N5", "fit": 1}, "method": "One abrupt interface between two stoichiometric slabs in vacuum, at 0 K, with the film strained to the substrate. Indices are on the axes of each space group's standard setting. Each crystal was relaxed beforehand in r²SCAN+rVV10 in VASP. The learned potential PET-MAD ranked its faces and endings, and with D3 chose the arrangement, and but for magnetic metals and some other magnets set the film's thinning and inner displacements and each slab's far face, which DFT holds as they are. r²SCAN+rVV10 in our DFT code (PAW, 480 eV, dipole correction) relaxed up to 6 Å on each side of the interface, and the same atoms of each slab alone, for up to three pairs of endings. The values are those of the pair with the highest work of separation less the cost of its two cuts, which is the potential's less what the bare slabs gain in DFT. Band edges are those of the unstrained bulk crystals in HSE06, plus any spin–orbit shift from r²SCAN in VASP, lined up by the atoms' potentials in each slab's middle, and followed to the interface along any field there.", "check_against_measurements": {"summary": "The barriers were compared with published measurements on 249 pairs, whatever face was measured and with a pair's two barriers related by its measured gap, and were 0.45 eV off for electrons and 0.53 for holes (root mean square), with the largest misses on wide gaps. Their differences between two substrates under one metal beat predicting none, though for electrons only narrowly without the gaps of over 5 eV, but those between two metals on one substrate didn't: they were 0.44 eV off against 0.38, though 70% of those measured at 0.2 eV or more had the right sign. The works were compared with those of 62 pairs, mostly from liquid drops on ceramics or glass and then raised by 28% (the median by which the solid metals' calculated surface energies exceed their liquids' measured surface tensions), and were 0.76 J/m² too high on average, most of all on nitrides, SiC and diamond, and their differences were worse than predicting none (1.04 against 0.54 J/m²). The dipole is unchecked. Where two metals' barriers were calculated to differ by 0.65 eV or more, the measured difference was typically a third of that, so a ranking of metals is the calculation's, and may not hold in real contacts. The 25 electron barriers that were calculated at 0.6 eV or less, with 1.5 eV or more for holes, were 0.5 eV too low on average. About a fifth of the library was added after this comparison: most of its magnets, ordered alloys and semimetals, every crystal of over 24 atoms, and those with Pr, Nd or a noble gas. Eleven electron barriers with those metals, seven of them Cr's, were then 0.77 eV off, or 0.43 without Cr on BN, which was 2.2 eV too low. Three more were stopped unfinished.", "properties": {"electron barrier": {"bar": "missed, with an error in a change of substrate of 0.63 eV, against a bar of 0.40 and 1.31 for predicting no change", "least_change_taken_as_resolved": "0.65 eV"}, "hole barrier": {"bar": "missed, with an error in a change of substrate of 0.80 eV, against a bar of 0.40 and 1.71 for predicting no change", "least_change_taken_as_resolved": "0.8 eV"}}, "failed": {"a barrier's change between two metals on one substrate": "an error of 0.44 eV, against a bar of 0.40 and 0.38 for predicting no change", "work of separation": "an error in a change of 1.04 J/m², against a bar of 0.45 and 0.54 for predicting no change"}}, "known_limit": "Against measurements of liquid metals on crystals with a gap, this method's works of separation did worse than predicting no change. They are those of ideal, clean faces, and can be many times the measured ones, above all on diamond, SiC and nitrides.", "warnings": ["Nothing tests how far the two crystals would react in time, or whether this interface could be grown. Other faces, endings or oxygen contents can give very different values."], "caution": "Some of these results are doubtful; see the notes after them.", "substrate": {"formula": "RuSi", "space_group": "P2_13", "lattice_lengths_A": [4.701, 4.701, 4.701], "face": "(100)", "cells_in_the_ending": 1, "outer_planes_before_relaxing": "RuSi, RuSi at 1.1 Å, RuSi at 2.4 Å", "on_the_relaxed_bare_face": "each element's outermost atom lies at a depth of 0.0 Å for Ru and 0.1 Å for Si", "hse06_gap_eV": 0.7, "r2scan_rvv10_gap_without_spin_orbit_coupling_eV": 0.3, "spin_orbit_coupling_included": true, "bare_ionisation_energy_eV": 4.97, "bare_electron_affinity_eV": 4.27}, "film": {"formula": "Ta4N5", "space_group": "I4/m", "lattice_lengths_A": [6.849, 6.849, 4.263], "face": "(001)", "cells_in_the_ending": 1, "outer_planes_before_relaxing": "Ta₄N₅, Ta₄N₅ at 2.1 Å", "on_the_relaxed_bare_face": "each element's outermost atom lies at a depth of 0.0 Å for N and 0.5 Å for Ta", "note": "The lattice lengths are the unstrained crystal's, and the bare levels the strained film's.", "bare_work_function_eV": 2.79}, "fit": "1 cell of Ta₄N₅(001) on 2 of RuSi(100), with [010] along [011], in 44.2 Å² and 134 atoms; the film is strained by −2.9% and −2.9% in the plane and +1.4% along its normal", "values": {"electron_barrier_eV": 0.44, "hole_barrier_eV": 0.26, "work_of_separation_J_per_m2": 2.91, "shortest_distance_across_A": 2.19, "interface_dipole_eV": -1.92}, "standard_errors": {}, "definitions": {"electron_barrier_eV": "The substrate's conduction edge less the Fermi level.", "hole_barrier_eV": "The Fermi level less the substrate's valence edge.", "work_of_separation_J_per_m2": "The energy to part the interface into two relaxed slabs, with the film still strained.", "shortest_distance_across_A": "The shortest distance between an atom of the substrate and one of the film.", "interface_dipole_eV": "How far joining raises the film's levels against the substrate's, from where a common vacuum level puts them."}, "search": ["the learned potential PET-MAD, with D3's dispersion, relaxed 32 placings, and has a work of separation of 2.81 J/m² for this one", "RuSi ends, before relaxing and in one cell of its face, in RuSi, RuSi at 1.1 Å, RuSi at 2.4 Å", "Ta₄N₅ ends, before relaxing and in one cell of its face, in Ta₄N₅, Ta₄N₅ at 2.1 Å"], "other_endings": [], "bonding": "shortest distance across 2.19 Å (N–Ru, the film's atom first); contacts within 1.17 times their covalent radii and 0.7 Å of both atoms' shortest: N–Ru 4.5 per nm² at 2.19–2.29 Å, Ta–Si 13.6 per nm² at 2.51–3.20 Å, Ta–Ru 9.0 per nm² at 2.56–2.94 Å", "structure": {"cell_A": [[4.701, 4.701, 0.0], [-4.701, 4.701, 0.0], [0.0, 0.0, 50.4]], "symbols": "Ru Si Si Ru Ru Si Si Ru Ru Si Si Ru Ru Si Si Ru Ru Si Si Ru Ru Si Si Ru Ru Si Si Ru Ru Si Si Ru Ru Si Si Ru Ru Si Si Ru Ru Si Si Ru Ru Si Si Ru Ru Si Si Ru Ru Si Si Ru Ru Si Si Ru Ru Si Si Ru Ru Si Si Ru Ru Si Si Ru Ru Si Si Ru Ru Si Si Ru Ta Ta Ta Ta N N N N N Ta Ta Ta Ta N N N N N Ta Ta Ta Ta N N N N N Ta Ta Ta Ta N N N N N Ta Ta Ta Ta N N N N N Ta Ta Ta Ta N N N N N", "substrate_atoms": 80, "positions_from_the_learned_potential_A": [[0.49, 2.01, 7.57], [-1.82, 7.5, 7.6], [0.42, 4.34, 8.29], [-1.85, 5.18, 8.45], [1.84, 2.91, 9.78], [-0.42, 6.64, 9.79], [-2.75, 5.13, 10.66], [-0.55, 8.85, 10.8], [0.55, 1.79, 12.02], [-1.93, 7.47, 12.17], [0.41, 4.29, 12.99], [-1.79, 5.27, 13.14], [1.79, 2.92, 14.36], [-0.41, 6.64, 14.52], [-2.76, 5.11, 15.34], [4.14, 4.14, 15.49], [0.56, 1.79, 16.72], [2.76, 2.76, 16.87], [0.41, 4.29, 17.69], [-1.79, 5.27, 17.84], [1.79, 2.92, 19.07], [-0.41, 6.64, 19.22], [-2.76, 5.11, 20.04], [4.14, 4.14, 20.2], [0.56, 1.79, 21.42], [2.76, 2.76, 21.57], [0.41, 4.29, 22.39], [-1.79, 5.27, 22.55], [1.79, 2.92, 23.77], [-0.41, 6.64, 23.92], [-2.77, 5.12, 24.73], [-0.56, 8.84, 24.88], [0.57, 1.8, 26.11], [2.75, 2.76, 26.26], [0.38, 4.24, 27.1], [-1.84, 5.21, 27.19], [1.75, 2.83, 28.51], [-0.49, 6.62, 28.57], [-3.03, 5.17, 29.28], [4.04, 4.19, 29.45], [0.49, 6.71, 7.57], [-1.82, 2.8, 7.6], [-4.28, 4.34, 8.29], [2.85, 5.18, 8.45], [-2.86, 2.91, 9.78], [-0.42, 1.94, 9.79], [1.95, 5.13, 10.66], [-0.55, 4.15, 10.8], [0.55, 6.49, 12.02], [-1.93, 2.77, 12.17], [-4.29, 4.29, 12.99], [2.92, 5.27, 13.14], [1.79, 7.62, 14.36], [-0.41, 1.94, 14.52], [1.94, 5.11, 15.34], [-0.56, 4.14, 15.49], [0.56, 6.49, 16.72], [-1.94, 2.76, 16.87], [-4.29, 4.29, 17.69], [2.92, 5.27, 17.84], [1.79, 7.62, 19.07], [-0.41, 1.94, 19.22], [1.94, 5.11, 20.04], [-0.56, 4.14, 20.2], [0.56, 6.49, 21.42], [-1.94, 2.76, 21.57], [-4.29, 4.29, 22.39], [2.92, 5.27, 22.55], [1.79, 7.62, 23.77], [-0.41, 1.94, 23.92], [1.92, 5.12, 24.73], [-0.55, 4.15, 24.87], [0.54, 6.51, 26.14], [-1.94, 2.79, 26.23], [0.42, 8.97, 27.06], [2.91, 5.28, 27.13], [1.8, 7.55, 28.55], [-0.5, 1.95, 28.75], [1.78, 5.22, 29.12], [-0.45, 4.52, 29.71], [0.88, 2.39, 42.4], [-2.99, 4.13, 42.4], [2.77, 6.03, 42.4], [-0.19, 5.19, 42.4], [-1.06, 3.26, 42.83], [-2.06, 6.06, 42.64], [-0.06, 0.47, 42.64], [1.74, 4.26, 42.64], [0.85, 6.96, 42.64], [0.77, 7.07, 40.4], [1.82, 4.15, 40.4], [-1.94, 6.13, 40.4], [-0.17, 0.38, 40.4], [-1.06, 7.96, 40.33], [2.71, 6.15, 40.39], [-0.12, 5.06, 40.4], [-2.86, 4.2, 40.4], [0.75, 2.32, 40.39], [0.8, 2.4, 38.25], [-2.91, 4.11, 38.26], [2.79, 6.11, 38.25], [-0.2, 5.11, 38.26], [-1.05, 3.26, 38.22], [-2.04, 6.11, 38.22], [-0.07, 0.41, 38.22], [1.8, 4.25, 38.22], [0.79, 6.97, 38.22], [0.78, 7.11, 36.06], [1.81, 4.11, 36.01], [-1.95, 6.1, 35.97], [-0.15, 0.42, 35.99], [-1.05, 7.96, 36.06], [2.67, 6.1, 36.14], [-0.08, 5.12, 36.09], [-2.87, 4.21, 36.14], [0.76, 2.32, 36.14], [0.86, 2.37, 33.97], [-2.93, 4.1, 33.95], [2.76, 6.08, 33.95], [-0.18, 5.14, 33.92], [-1.04, 3.26, 33.93], [-2.0, 6.09, 33.74], [-0.11, 0.37, 33.83], [1.78, 4.22, 33.81], [0.83, 6.95, 33.94], [1.0, 7.1, 31.1], [1.79, 4.13, 31.43], [-1.91, 6.07, 31.45], [-0.1, 0.56, 31.75], [-0.94, 7.96, 31.43], [2.67, 6.07, 31.87], [-0.02, 5.22, 31.7], [-2.98, 4.15, 31.88], [0.88, 2.31, 31.82]], "relaxed_positions_A": [[0.49, 2.01, 7.57], [-1.82, 7.5, 7.6], [0.42, 4.34, 8.29], [-1.85, 5.18, 8.45], [1.84, 2.91, 9.78], [-0.42, 6.64, 9.79], [-2.75, 5.13, 10.66], [-0.55, 8.85, 10.8], [0.55, 1.79, 12.02], [-1.93, 7.47, 12.17], [0.41, 4.29, 12.99], [-1.79, 5.27, 13.14], [1.79, 2.92, 14.36], [-0.41, 6.64, 14.52], [-2.76, 5.11, 15.34], [4.14, 4.14, 15.49], [0.56, 1.79, 16.72], [2.76, 2.76, 16.87], [0.41, 4.29, 17.69], [-1.79, 5.27, 17.84], [1.79, 2.92, 19.07], [-0.41, 6.64, 19.22], [-2.76, 5.11, 20.04], [4.14, 4.14, 20.2], [0.56, 1.79, 21.42], [2.76, 2.76, 21.57], [0.41, 4.29, 22.39], [-1.79, 5.27, 22.55], [1.79, 2.92, 23.77], [-0.41, 6.64, 23.92], [-2.77, 5.12, 24.75], [-0.57, 8.83, 24.89], [0.55, 1.78, 26.1], [2.74, 2.78, 26.29], [0.4, 4.26, 27.12], [-1.81, 5.24, 27.18], [1.73, 2.83, 28.5], [-0.46, 6.58, 28.62], [-3.05, 5.16, 29.31], [4.03, 4.13, 29.52], [0.49, 6.71, 7.57], [-1.82, 2.8, 7.6], [-4.28, 4.34, 8.29], [2.85, 5.18, 8.45], [-2.86, 2.91, 9.78], [-0.42, 1.94, 9.79], [1.95, 5.13, 10.66], [-0.55, 4.15, 10.8], [0.55, 6.49, 12.02], [-1.93, 2.77, 12.17], [-4.29, 4.29, 12.99], [2.92, 5.27, 13.14], [1.79, 7.62, 14.36], [-0.41, 1.94, 14.52], [1.94, 5.11, 15.34], [-0.56, 4.14, 15.49], [0.56, 6.49, 16.72], [-1.94, 2.76, 16.87], [-4.29, 4.29, 17.69], [2.92, 5.27, 17.84], [1.79, 7.62, 19.07], [-0.41, 1.94, 19.22], [1.94, 5.11, 20.04], [-0.56, 4.14, 20.2], [0.56, 6.49, 21.42], [-1.94, 2.76, 21.57], [-4.29, 4.29, 22.39], [2.92, 5.27, 22.55], [1.79, 7.62, 23.77], [-0.41, 1.94, 23.92], [1.93, 5.12, 24.75], [-0.56, 4.14, 24.88], [0.55, 6.49, 26.11], [-1.94, 2.78, 26.26], [0.42, 8.98, 27.09], [2.91, 5.27, 27.17], [1.78, 7.58, 28.5], [-0.51, 1.94, 28.79], [1.77, 5.24, 29.2], [-0.52, 4.46, 29.69], [0.93, 2.32, 42.47], [-2.94, 4.06, 42.47], [2.82, 5.96, 42.47], [-0.14, 5.13, 42.47], [-1.01, 3.19, 42.9], [-2.01, 5.99, 42.71], [-0.01, 0.4, 42.71], [1.79, 4.19, 42.71], [0.9, 6.9, 42.71], [0.82, 7.01, 40.47], [1.87, 4.08, 40.47], [-1.89, 6.06, 40.47], [-0.12, 0.32, 40.47], [-1.01, 7.89, 40.4], [2.76, 6.09, 40.46], [-0.07, 4.99, 40.47], [-2.81, 4.13, 40.47], [0.8, 2.25, 40.46], [0.85, 2.34, 38.32], [-2.86, 4.05, 38.33], [2.84, 6.04, 38.32], [-0.15, 5.04, 38.33], [-1.0, 3.19, 38.29], [-1.99, 6.04, 38.29], [-0.02, 0.34, 38.29], [1.85, 4.18, 38.29], [0.84, 6.91, 38.29], [0.86, 7.05, 36.11], [1.84, 4.03, 36.1], [-1.86, 6.01, 36.08], [-0.15, 0.36, 36.08], [-1.0, 7.89, 36.13], [2.7, 6.04, 36.21], [-0.0, 5.04, 36.19], [-2.84, 4.18, 36.2], [0.83, 2.21, 36.19], [0.92, 2.35, 34.03], [-2.89, 4.01, 33.99], [2.81, 5.99, 34.02], [-0.12, 5.12, 34.03], [-0.99, 3.19, 33.99], [-1.99, 6.0, 33.86], [-0.01, 0.36, 33.9], [1.86, 4.17, 33.89], [0.84, 6.91, 33.94], [1.03, 7.0, 31.15], [1.82, 4.12, 31.45], [-1.87, 5.99, 31.43], [-0.04, 0.51, 31.75], [-0.91, 7.92, 31.5], [2.71, 6.0, 31.96], [0.02, 5.15, 31.81], [-2.92, 4.11, 31.95], [0.98, 2.25, 31.9]], "largest_force_eV_per_A": 0.075}, "notes_on_the_results": {"warnings": ["Alone, the slab of RuSi has states deep in its gap, as a face that isn't fully reconstructed does. Its bare levels, the dipole and the work may therefore be far from a real surface's, and so may the line-up where the crystals hardly bond."]}, "run_times": ["structure search with the learned potential PET-MAD and D3 (134 atoms): 221 s on 16 vCPUs (Intel Xeon).", "r²SCAN+rVV10 potentials and edges of a bulk crystal in our DFT code (8 atoms): 6 s on 16 vCPUs (AMD EPYC).", "HSE06 band edges of a bulk crystal in our DFT code (8 atoms): 9 s on 16 vCPUs (AMD EPYC).", "r²SCAN+rVV10 relaxation of a slab in our DFT code, 3 runs (54 to 134 atoms): 162 to 1,195 s each on 16 vCPUs (AMD EPYC).", "r²SCAN+rVV10 single point of a slab in our DFT code (134 atoms): 326 s on 60 vCPUs (Intel Xeon).", "r²SCAN+rVV10 single point of a slab in our DFT code, 2 runs (54 to 80 atoms): 64 to 153 s each on 16 vCPUs (AMD EPYC)."]}